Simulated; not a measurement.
{"series": "YSi (CrB type) with any excess held in solution", "what_changes": "the composition", "about": "These values are gathered from the members' own records, and the series may have further members that aren't given here. A pair of members is compared in the methods that have both. The methods disagree on it if two put it in opposite orders, each by more than any stated margin, and it's otherwise too close to tell if one is within that margin. Signs are counted likewise. A percentage is null where the mean size is within the margin. Agreement between methods doesn't show that they're right.", "quantities": [{"quantity": "the activation energy for carrying Si through the bulk, in the direction where it's least, in eV", "methods_and_checks": ["Plane-wave DFT, on the structures of each member's meta-GGA, which began from a learned potential's search. PBEsol and RPBE are single points. An activation energy is the slope of the net transport's Arrhenius plot at 300 °C, with dilute defects in equilibrium, and includes their formation. In a compound a tracer's can be lower. This method missed its lab check. The main method differed from the measured values of 12 energies of vacancies' formation and migration by 12% on average; 5 elements' activation energies of self-diffusion by 3% on average; 5 elements' diffusion coefficients at high temperatures by a factor of 6.9 on average (all too low); 7 tracers' activation energies in compounds by 27% on average (5 too high); and 4 tracers' diffusion coefficients in compounds by a factor of 110 on average (all too low). Those are in Al, Co, Cu, Mo, MoSi2, Ni2Si, Ni3Al, NiAl, TiAl and W, and we found no firm value for Ru, Rh or Ir. Only the compounds' tracers were outside our limits. Compounds were taken as exactly stoichiometric, though a slight excess of one element can move their energies by more than these misses."], "members": [{"member": "0.2 at.% more Y", "note": "For the Si vacancy: The potential's search left paths untried or unsettled that might be lower along a and along b.", "r²SCAN": 1.27, "PBEsol": 1.32, "RPBE": 1.1}, {"member": "stoichiometric", "note": "For the Si vacancy: The potential's search left paths untried or unsettled that might be lower along a and along b. For the Si interstitial: The potential's search left paths untried or unsettled that might be lower.", "r²SCAN": 3.02, "PBEsol": 3.12, "RPBE": 2.75}, {"member": "0.2 at.% more Si", "note": "For the Si antisite with a vacancy: The potential's search left paths untried or unsettled that might be lower. For the Si interstitial: The potential's search left paths untried or unsettled that might be lower.", "r²SCAN": 2.01, "PBEsol": 2.37, "RPBE": 1.91}], "agreement": {"margin": 0.05, "all methods": {"on_each_member's_sign": {"agree": 3, "disagree": 0}, "on_each_pair's_order": {"agree": 3, "disagree": 0}}, "PBEsol against r²SCAN": {"on_each_member's_sign": {"agree": 3, "disagree": 0}, "on_each_pair's_order": {"agree": 3, "disagree": 0}, "mean_difference": 0.17, "mean_absolute_difference_as_percent_of_the_mean_size": 8.1, "mean_absolute_difference_in_changes_between_members_as_percent_of_their_mean_size": 17.7}, "RPBE against r²SCAN": {"on_each_member's_sign": {"agree": 3, "disagree": 0}, "on_each_pair's_order": {"agree": 3, "disagree": 0}, "mean_difference": -0.18, "mean_absolute_difference_as_percent_of_the_mean_size": 8.6, "mean_absolute_difference_in_changes_between_members_as_percent_of_their_mean_size": 9.7}}}, {"quantity": "the activation energy for carrying Y through the bulk, in the direction where it's least, in eV", "methods_and_checks": ["Plane-wave DFT, on the structures of each member's meta-GGA, which began from a learned potential's search. PBEsol and RPBE are single points. An activation energy is the slope of the net transport's Arrhenius plot at 300 °C, with dilute defects in equilibrium, and includes their formation. In a compound a tracer's can be lower. This method missed its lab check. The main method differed from the measured values of 12 energies of vacancies' formation and migration by 12% on average; 5 elements' activation energies of self-diffusion by 3% on average; 5 elements' diffusion coefficients at high temperatures by a factor of 6.9 on average (all too low); 7 tracers' activation energies in compounds by 27% on average (5 too high); and 4 tracers' diffusion coefficients in compounds by a factor of 110 on average (all too low). Those are in Al, Co, Cu, Mo, MoSi2, Ni2Si, Ni3Al, NiAl, TiAl and W, and we found no firm value for Ru, Rh or Ir. Only the compounds' tracers were outside our limits. Compounds were taken as exactly stoichiometric, though a slight excess of one element can move their energies by more than these misses."], "members": [{"member": "0.2 at.% more Y", "note": "For the Si vacancy: The potential's search left paths untried or unsettled that might be lower along a and along b.", "r²SCAN": 2.47, "PBEsol": 2.4, "RPBE": 2.27}, {"member": "stoichiometric", "note": "For the Si vacancy: The potential's search left paths untried or unsettled that might be lower along a and along b. For the Si interstitial: The potential's search left paths untried or unsettled that might be lower.", "r²SCAN": 4.24, "PBEsol": 4.42, "RPBE": 3.96}, {"member": "0.2 at.% more Si", "note": "For the Si antisite with a vacancy: The potential's search left paths untried or unsettled that might be lower. For the Si interstitial: The potential's search left paths untried or unsettled that might be lower.", "r²SCAN": 2.01, "PBEsol": 2.34, "RPBE": 1.91}], "agreement": {"margin": 0.05, "all methods": {"on_each_member's_sign": {"agree": 3, "disagree": 0}, "on_each_pair's_order": {"agree": 3, "disagree": 0}}, "PBEsol against r²SCAN": {"on_each_member's_sign": {"agree": 3, "disagree": 0}, "on_each_pair's_order": {"agree": 3, "disagree": 0}, "mean_difference": 0.147, "mean_absolute_difference_as_percent_of_the_mean_size": 6.7, "mean_absolute_difference_in_changes_between_members_as_percent_of_their_mean_size": 17.9}, "RPBE against r²SCAN": {"on_each_member's_sign": {"agree": 3, "disagree": 0}, "on_each_pair's_order": {"agree": 3, "disagree": 0}, "mean_difference": -0.193, "mean_absolute_difference_as_percent_of_the_mean_size": 6.7, "mean_absolute_difference_in_changes_between_members_as_percent_of_their_mean_size": 8.1}}}, {"quantity": "the activation energy for carrying whole formula units through the bulk, in the direction where it's least, in eV", "methods_and_checks": ["Plane-wave DFT, on the structures of each member's meta-GGA, which began from a learned potential's search. PBEsol and RPBE are single points. An activation energy is the slope of the net transport's Arrhenius plot at 300 °C, with dilute defects in equilibrium, and includes their formation. In a compound a tracer's can be lower. This method missed its lab check. The main method differed from the measured values of 12 energies of vacancies' formation and migration by 12% on average; 5 elements' activation energies of self-diffusion by 3% on average; 5 elements' diffusion coefficients at high temperatures by a factor of 6.9 on average (all too low); 7 tracers' activation energies in compounds by 27% on average (5 too high); and 4 tracers' diffusion coefficients in compounds by a factor of 110 on average (all too low). Those are in Al, Co, Cu, Mo, MoSi2, Ni2Si, Ni3Al, NiAl, TiAl and W, and we found no firm value for Ru, Rh or Ir. Only the compounds' tracers were outside our limits. Compounds were taken as exactly stoichiometric, though a slight excess of one element can move their energies by more than these misses."], "members": [{"member": "0.2 at.% more Y", "note": "For the Si vacancy: The potential's search left paths untried or unsettled that might be lower along a and along b.", "r²SCAN": 2.47, "PBEsol": 2.4, "RPBE": 2.27}, {"member": "stoichiometric", "note": "For the Si vacancy: The potential's search left paths untried or unsettled that might be lower along a and along b. For the Si interstitial: The potential's search left paths untried or unsettled that might be lower.", "r²SCAN": 4.24, "PBEsol": 4.42, "RPBE": 3.96}, {"member": "0.2 at.% more Si", "note": "For the Si antisite with a vacancy: The potential's search left paths untried or unsettled that might be lower. For the Si interstitial: The potential's search left paths untried or unsettled that might be lower.", "r²SCAN": 2.64, "PBEsol": 2.36, "RPBE": 2.49}], "agreement": {"margin": 0.05, "all methods": {"on_each_member's_sign": {"agree": 3, "disagree": 0}, "on_each_pair's_order": {"agree": 2, "disagree": 0, "too_close_to_tell": 1}}, "PBEsol against r²SCAN": {"on_each_member's_sign": {"agree": 3, "disagree": 0}, "on_each_pair's_order": {"agree": 2, "disagree": 0, "too_close_to_tell": 1}, "mean_difference": -0.0567, "mean_absolute_difference_as_percent_of_the_mean_size": 5.7, "mean_absolute_difference_in_changes_between_members_as_percent_of_their_mean_size": 26.0}, "RPBE against r²SCAN": {"on_each_member's_sign": {"agree": 3, "disagree": 0}, "on_each_pair's_order": {"agree": 3, "disagree": 0}, "mean_difference": -0.21, "mean_absolute_difference_as_percent_of_the_mean_size": 6.7, "mean_absolute_difference_in_changes_between_members_as_percent_of_their_mean_size": 7.3}}}]}